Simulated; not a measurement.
{"material": "Fd-3m Gd₂Sn₂O₇(110) on F-43m LiAlSi(110)", "family": "junctions of semiconductors and insulators", "design": {"substrate": "LiAlSi", "film": "Gd2Sn2O7", "fit": 1}, "method": "One abrupt interface between two stoichiometric slabs in vacuum, at 0 K, with the film strained to the substrate. Indices are on the axes of each space group's standard setting. Each crystal was relaxed beforehand in r²SCAN+rVV10 in VASP. The learned potential PET-MAD ranked its faces and endings, and with D3 chose the arrangement, and but for magnetic metals and some other magnets set the film's thinning and inner displacements and each slab's far face, which DFT holds as they are. r²SCAN+rVV10 in our DFT code (PAW, 480 eV, dipole correction) relaxed up to 6 Å on each side of the interface, and the same atoms of each slab alone, for up to three pairs of endings. The values are those of the pair with the highest work of separation less the cost of its two cuts, which is the potential's less what the bare slabs gain in DFT. Band edges are those of the unstrained bulk crystals in HSE06, plus any spin–orbit shift from r²SCAN in VASP, lined up by the atoms' potentials in each slab's middle, and followed to the interface along any field there.", "check_against_measurements": {"summary": "The valence offsets were compared with published measurements on 103 pairs, whatever face was measured, and the conduction offsets on 40, many of them derived from measured gaps. They were 0.91 and 0.93 eV off (root mean square). Half of the valence offsets were within 0.38 eV, but 19 missed by over 1 eV, and the worst by 3.9 eV. Sorted afterwards, those with a face that is said to be made neutral by a partly filled plane, or with a warning of a field, did no better than predicting no change, and those with a gap of over 6 eV were about 1.2 eV off. The work and the dipole are unchecked. About a fifth of the library was added after this comparison: most of its magnets, ordered alloys and semimetals, every crystal of over 24 atoms, and those with Pr, Nd or a noble gas.", "properties": {"valence offset": {"bar": "missed, with a mean error in a change of 0.92 eV, against a bar of 0.35 and 1.76 for predicting no change", "least_change_taken_as_resolved": "0.95 eV"}, "conduction offset": {"bar": "missed, with a mean error in a change of 0.70 eV, against a bar of 0.35 and 1.42 for predicting no change", "least_change_taken_as_resolved": "0.95 eV"}}}, "known_limit": "Where our DFT code holds a lanthanide's 4f shell in the core, it uses pslibrary's PAW files with an added f projector. That projector was set by agreement with VASP, so a repeat in VASP isn't wholly independent. Our DFT code often warns that a k-mesh, which is shifted off Γ, lacks the crystal's symmetry. For 107 bulk crystals with that warning, the HSE06 gaps were within 0.1 eV of VASP's. Its effect on the slabs is untested.", "warnings": ["The 4f electrons of Gd are held in the core, as for a trivalent atom, by pslibrary's PAW files with an added f projector that was set by agreement with VASP.", "Nothing tests how far the two crystals would react in time, or whether this interface could be grown. Other faces, endings or oxygen contents can give very different values."], "caution": "Some of these results are doubtful; see the notes after them.", "substrate": {"formula": "LiAlSi", "space_group": "F-43m", "lattice_lengths_A": [5.909, 5.909, 5.909], "face": "(110)", "cells_in_the_ending": 1, "outer_planes_before_relaxing": "LiAlSi, LiAlSi at 2.1 Å", "on_the_relaxed_bare_face": "each element's outermost atom lies at a depth of 0.0 Å for Li, 0.3 Å for Si and 0.8 Å for Al", "hse06_gap_eV": 0.46, "r2scan_rvv10_gap_without_spin_orbit_coupling_eV": 0.27, "spin_orbit_coupling_included": false, "bare_ionisation_energy_eV": 4.06, "bare_electron_affinity_eV": 3.6}, "film": {"formula": "Gd2Sn2O7", "space_group": "Fd-3m", "lattice_lengths_A": [10.43, 10.43, 10.43], "face": "(110)", "cells_in_the_ending": 1, "outer_planes_before_relaxing": "GdSnO₂, O₂ at 0.6 Å, Gd₂Sn₂O₆ at 2.1 Å (the cut goes through a plane of Gd₂Sn₂O₄, and leaves it partly filled, with GdSnO₂)", "on_the_relaxed_bare_face": "each element's outermost atom lies at a depth of 0.0 Å for O, 0.3 Å for Gd and 0.3 Å for Sn", "note": "The lattice lengths are the unstrained crystal's, and the bare levels the strained film's.", "hse06_gap_eV": 4.56, "r2scan_rvv10_gap_without_spin_orbit_coupling_eV": 3.6, "spin_orbit_coupling_included": true, "bare_ionisation_energy_eV": 7.06, "bare_electron_affinity_eV": 2.51}, "fit": "1 cell of Gd₂Sn₂O₇(110) on 3 of LiAlSi(110), with [1-10] along [1-1-2], in 74.1 Å² and 209 atoms; the film is strained by −1.9% and −1.9% in the plane and +1.5% along its normal", "values": {"valence_offset_eV": -3.96, "conduction_offset_eV": 0.14, "work_of_separation_J_per_m2": 1.22, "shortest_distance_across_A": 1.74, "interface_dipole_eV": -0.96, "alignment": "between types I and II, as the two conduction edges are nearly level"}, "standard_errors": {}, "definitions": {"valence_offset_eV": "The film's valence edge less the substrate's.", "conduction_offset_eV": "The film's conduction edge less the substrate's.", "work_of_separation_J_per_m2": "The energy to part the interface into two relaxed slabs, with the film still strained.", "shortest_distance_across_A": "The shortest distance between an atom of the substrate and one of the film.", "interface_dipole_eV": "How far joining raises the film's levels against the substrate's, from where a common vacuum level puts them."}, "search": ["the learned potential PET-MAD, with D3's dispersion, relaxed 32 placings, and has a work of separation of 1.51 J/m² for this one", "LiAlSi ends, before relaxing and in one cell of its face, in LiAlSi, LiAlSi at 2.1 Å", "Gd₂Sn₂O₇ ends, before relaxing and in one cell of its face, in GdSnO₂, O₂ at 0.6 Å, Gd₂Sn₂O₆ at 2.1 Å (the cut goes through a plane of Gd₂Sn₂O₄, and leaves it partly filled, with GdSnO₂)", "the potential has no spin, and was given Y in place of Gd"], "other_endings": [], "bonding": "shortest distance across 1.74 Å (O–Si, the film's atom first); contacts within 1.17 times their covalent radii and 0.7 Å of both atoms' shortest: O–Si 1.4 per nm² at 1.74 Å, O–Al 1.4 per nm² at 1.78 Å, O–Li 4.1 per nm² at 1.92–2.03 Å, Sn–Al 1.4 per nm² at 2.71 Å, Gd–Si 1.4 per nm² at 2.86 Å", "structure": {"cell_A": [[4.178, 5.909, 0.0], [-8.356, 5.909, 0.0], [0.0, 0.0, 56.0]], "symbols": "Li Al Si Li Al Si Li Al Si Li Al Si Li Al Si Li Al Si Li Al Si Li Al Si Li Al Si Li Al Si Li Al Si Li Al Si Li Al Si Li Al Si Li Al Si Li Al Si Li Al Si Li Al Si Li Al Si Li Al Si Li Al Si Li Al Si Li Al Si Li Al Si Li Al Si Li Al Si Li Al Si Li Al Si Li Al Si Li Al Si Li Al Si Li Al Si Li Al Si O O Gd Sn O O Gd Gd Sn Sn O O O O O O O O O O Gd Gd Sn Sn O O O O Gd Gd Sn Sn O O O O O O O O O O Gd Gd Sn Sn O O O O Gd Gd Sn Sn O O O O O O O O O O Gd Gd Sn Sn O O O O Gd Gd Sn Sn O O O O O O O O O O Gd Gd Sn Sn O O O O Gd Gd Sn Sn O O O O O O O O Gd Sn O O", "substrate_atoms": 99, "positions_from_the_learned_potential_A": [[-4.18, 6.07, 7.06], [-4.18, 3.34, 7.84], [-6.27, 4.47, 7.31], [-2.09, 8.83, 9.51], [-6.26, 5.86, 9.41], [0.0, 7.34, 9.44], [-4.18, 5.91, 11.54], [-4.18, 8.87, 11.53], [-6.27, 4.44, 11.56], [-2.09, 8.86, 13.62], [-2.09, 5.91, 13.62], [-4.18, 7.39, 13.62], [-4.18, 5.91, 15.71], [-4.18, 8.86, 15.71], [-2.09, 10.34, 15.71], [-2.09, 8.86, 17.8], [-2.09, 5.91, 17.8], [-4.18, 7.39, 17.8], [-4.18, 5.91, 19.89], [-0.0, 8.86, 19.89], [-2.09, 10.34, 19.89], [-2.09, 8.86, 21.98], [-6.27, 5.91, 21.98], [-0.0, 7.39, 21.98], [-4.18, 5.96, 24.11], [-4.17, 8.86, 24.12], [-6.25, 4.46, 24.09], [-2.12, 8.88, 26.15], [-2.11, 5.91, 26.05], [-4.12, 7.43, 26.25], [-6.01, 7.8, 30.03], [-4.06, 9.02, 28.42], [-6.19, 4.67, 28.37], [0.0, 0.16, 7.06], [-4.18, 9.25, 7.84], [2.09, 4.47, 7.31], [-6.27, 8.83, 9.51], [2.09, 5.86, 9.41], [-4.17, 7.34, 9.44], [0.0, 0.01, 11.54], [0.0, 2.97, 11.53], [2.09, 4.44, 11.56], [2.09, 2.95, 13.62], [-6.27, 5.91, 13.62], [0.0, 1.48, 13.62], [4.18, 5.91, 15.71], [0.0, 2.95, 15.71], [2.09, 4.43, 15.71], [2.09, 2.95, 17.8], [-6.27, 5.91, 17.8], [0.0, 1.48, 17.8], [0.0, 0.0, 19.89], [-4.18, 8.86, 19.89], [2.09, 4.43, 19.89], [2.09, 2.95, 21.98], [2.09, 5.91, 21.98], [-4.18, 7.39, 21.98], [-4.18, 11.79, 24.06], [0.01, 2.96, 24.06], [2.09, 4.43, 24.05], [-6.15, 8.87, 26.19], [-6.22, 5.99, 26.25], [-0.0, 1.41, 26.11], [4.0, 5.98, 28.38], [0.01, 3.28, 27.71], [2.05, 4.41, 28.33], [0.0, 6.07, 7.06], [0.0, 3.34, 7.84], [-2.09, 4.47, 7.31], [-2.09, 2.92, 9.51], [-2.08, 5.86, 9.41], [0.0, 1.43, 9.44], [0.0, 5.91, 11.54], [-4.18, 2.97, 11.53], [-2.09, 4.44, 11.56], [-2.09, 2.95, 13.62], [2.09, 5.91, 13.62], [0.0, 7.39, 13.62], [-0.0, 5.91, 15.71], [0.0, 8.86, 15.71], [-2.09, 4.43, 15.71], [-2.09, 2.95, 17.8], [2.09, 5.91, 17.8], [0.0, 7.39, 17.8], [0.0, 5.91, 19.89], [-0.0, 2.95, 19.89], [-2.09, 4.43, 19.89], [-2.09, 2.95, 21.98], [-2.09, 5.91, 21.98], [-0.0, 1.48, 21.98], [-0.0, 5.88, 24.03], [-0.01, 8.86, 24.05], [-2.1, 4.44, 23.98], [-2.12, 2.83, 25.95], [2.04, 5.82, 26.23], [-0.04, 7.31, 26.08], [-0.23, 5.8, 28.86], [-4.21, 3.17, 27.79], [-2.11, 4.36, 27.9], [-2.94, 7.87, 48.94], [-5.16, 4.73, 48.94], [-2.95, 5.52, 48.65], [-1.05, 8.61, 48.68], [-3.19, 3.05, 48.51], [-0.7, 6.57, 48.51], [-6.09, 5.54, 46.9], [-4.01, 8.47, 46.9], [-2.02, 2.54, 46.94], [0.18, 5.64, 46.95], [-3.83, 6.14, 46.84], [-3.9, 10.62, 46.8], [1.99, 6.46, 47.04], [-1.26, 4.33, 47.39], [-1.6, 9.0, 46.81], [-6.2, 7.83, 46.96], [-3.08, 3.15, 45.34], [-0.71, 2.05, 45.45], [1.07, 4.57, 45.46], [-0.76, 6.44, 45.35], [3.36, 5.5, 45.14], [-3.05, 5.59, 44.91], [-0.87, 8.48, 45.03], [1.26, 2.55, 45.19], [-2.8, 7.94, 44.73], [-5.21, 9.01, 44.74], [-6.99, 6.49, 44.73], [-5.18, 4.57, 44.73], [0.18, 5.52, 43.2], [-1.91, 2.57, 43.2], [-4.0, 8.48, 43.2], [-6.09, 5.53, 43.2], [2.28, 6.25, 43.2], [-1.93, 4.8, 43.2], [-4.3, 6.47, 43.2], [-3.7, 10.49, 43.2], [0.5, 3.09, 43.2], [-0.14, 7.96, 43.2], [-5.19, 9.0, 41.61], [-2.81, 7.96, 41.61], [-5.21, 4.57, 41.61], [-6.97, 6.48, 41.61], [-2.96, 5.53, 41.33], [3.31, 5.53, 41.32], [1.22, 2.57, 41.32], [-0.87, 8.48, 41.33], [-0.72, 2.05, 41.04], [-3.11, 3.09, 41.04], [-0.7, 6.48, 41.04], [1.06, 4.57, 41.04], [-6.09, 5.52, 39.45], [-4.0, 8.48, 39.45], [-1.91, 2.57, 39.45], [0.18, 5.53, 39.45], [-3.98, 6.25, 39.45], [-4.02, 10.71, 39.45], [1.97, 6.47, 39.45], [-1.61, 4.58, 39.46], [-1.59, 9.0, 39.45], [-6.41, 7.96, 39.45], [-3.11, 3.09, 37.87], [-0.72, 2.05, 37.87], [1.06, 4.57, 37.87], [-0.7, 6.48, 37.87], [3.31, 5.53, 37.58], [-2.96, 5.53, 37.58], [-0.87, 8.48, 37.58], [1.22, 2.57, 37.58], [-2.81, 7.96, 37.3], [-5.19, 9.0, 37.3], [-6.97, 6.48, 37.3], [-5.21, 4.57, 37.3], [0.2, 5.5, 35.8], [-1.89, 2.56, 35.8], [-4.01, 8.48, 35.75], [-6.09, 5.53, 35.75], [2.28, 6.26, 35.76], [-1.9, 4.8, 35.79], [-4.29, 6.47, 35.74], [-3.7, 10.48, 35.73], [0.48, 3.11, 35.59], [-0.14, 7.92, 35.68], [-5.23, 8.95, 34.18], [-2.77, 8.01, 34.19], [-5.23, 4.53, 34.16], [-6.92, 6.54, 34.19], [-3.07, 5.6, 34.05], [3.45, 5.45, 33.97], [1.2, 2.6, 33.64], [-0.82, 8.44, 33.83], [-0.75, 1.81, 33.45], [-2.99, 3.22, 33.7], [-0.85, 6.33, 33.54], [1.3, 4.73, 33.42], [-6.08, 5.53, 32.17], [-4.02, 8.5, 32.18], [-1.89, 2.73, 32.07], [0.12, 5.51, 31.97], [-3.9, 6.25, 32.14], [-3.9, 10.66, 32.18], [1.23, 7.09, 31.35], [-0.25, 3.64, 31.45], [-1.52, 8.87, 31.92], [-6.25, 7.83, 31.9], [-3.16, 3.82, 30.98], [-1.12, 6.28, 30.53], [-3.31, 5.85, 30.07], [-0.38, 8.31, 30.32], [-4.05, 8.0, 29.88], [-5.64, 5.46, 29.8]], "relaxed_positions_A": [[-4.18, 6.07, 7.06], [-4.18, 3.34, 7.84], [-6.27, 4.47, 7.31], [-2.09, 8.83, 9.51], [-6.26, 5.86, 9.41], [0.0, 7.34, 9.44], [-4.18, 5.91, 11.54], [-4.18, 8.87, 11.53], [-6.27, 4.44, 11.56], [-2.09, 8.86, 13.62], [-2.09, 5.91, 13.62], [-4.18, 7.39, 13.62], [-4.18, 5.91, 15.71], [-4.18, 8.86, 15.71], [-2.09, 10.34, 15.71], [-2.09, 8.86, 17.8], [-2.09, 5.91, 17.8], [-4.18, 7.39, 17.8], [-4.18, 5.91, 19.89], [0.0, 8.86, 19.89], [-2.09, 10.34, 19.89], [-2.09, 8.86, 21.98], [-6.27, 5.91, 21.98], [0.0, 7.39, 21.98], [-4.16, 5.95, 24.1], [-4.16, 8.85, 24.12], [-6.24, 4.45, 24.1], [-2.12, 8.83, 26.11], [-2.11, 5.88, 26.08], [-4.12, 7.41, 26.27], [-6.06, 7.82, 29.99], [-4.07, 9.01, 28.39], [-6.18, 4.64, 28.35], [0.0, 0.16, 7.06], [-4.18, 9.25, 7.84], [2.09, 4.47, 7.31], [-6.27, 8.83, 9.51], [2.09, 5.86, 9.41], [-4.17, 7.34, 9.44], [0.0, 0.01, 11.54], [0.0, 2.97, 11.53], [2.09, 4.44, 11.56], [2.09, 2.95, 13.62], [-6.27, 5.91, 13.62], [0.0, 1.48, 13.62], [4.18, 5.91, 15.71], [0.0, 2.95, 15.71], [2.09, 4.43, 15.71], [2.09, 2.95, 17.8], [-6.27, 5.91, 17.8], [0.0, 1.48, 17.8], [0.0, 0.0, 19.89], [-4.18, 8.86, 19.89], [2.09, 4.43, 19.89], [2.09, 2.95, 21.98], [2.09, 5.91, 21.98], [-4.18, 7.39, 21.98], [-4.17, 11.78, 24.04], [0.0, 2.97, 24.05], [2.09, 4.42, 24.09], [-6.15, 8.85, 26.18], [-6.2, 5.97, 26.21], [0.02, 1.38, 26.13], [4.02, 5.96, 28.34], [0.04, 3.19, 27.77], [2.05, 4.4, 28.42], [0.0, 6.07, 7.06], [0.0, 3.34, 7.84], [-2.09, 4.47, 7.31], [-2.09, 2.92, 9.51], [-2.08, 5.86, 9.41], [0.0, 1.43, 9.44], [0.0, 5.91, 11.54], [-4.18, 2.97, 11.53], [-2.09, 4.44, 11.56], [-2.09, 2.95, 13.62], [2.09, 5.91, 13.62], [0.0, 7.39, 13.62], [0.0, 5.91, 15.71], [0.0, 8.86, 15.71], [-2.09, 4.43, 15.71], [-2.09, 2.95, 17.8], [2.09, 5.91, 17.8], [0.0, 7.39, 17.8], [0.0, 5.91, 19.89], [0.0, 2.95, 19.89], [-2.09, 4.43, 19.89], [-2.09, 2.95, 21.98], [-2.09, 5.91, 21.98], [0.0, 1.48, 21.98], [-0.0, 5.89, 24.03], [-0.01, 8.86, 24.05], [-2.1, 4.44, 24.01], [-2.09, 2.8, 25.93], [2.04, 5.82, 26.24], [-0.04, 7.29, 26.11], [-0.22, 5.84, 28.76], [-4.19, 3.21, 27.73], [-2.05, 4.29, 27.93], [-2.95, 7.87, 48.96], [-5.17, 4.74, 48.97], [-2.96, 5.53, 48.67], [-1.06, 8.61, 48.7], [-3.2, 3.06, 48.53], [-0.71, 6.57, 48.53], [-6.1, 5.54, 46.92], [-4.02, 8.48, 46.92], [-2.03, 2.54, 46.96], [0.17, 5.64, 46.97], [-3.84, 6.14, 46.86], [-3.91, 10.63, 46.82], [1.98, 6.46, 47.06], [-1.28, 4.33, 47.41], [-1.62, 9.0, 46.83], [-6.22, 7.83, 46.98], [-3.1, 3.15, 45.36], [-0.72, 2.06, 45.47], [1.06, 4.57, 45.48], [-0.77, 6.44, 45.37], [3.34, 5.5, 45.16], [-3.06, 5.59, 44.93], [-0.88, 8.48, 45.05], [1.24, 2.55, 45.21], [-2.82, 7.95, 44.75], [-5.23, 9.01, 44.76], [-7.01, 6.5, 44.76], [-5.2, 4.58, 44.75], [0.16, 5.53, 43.22], [-1.93, 2.57, 43.22], [-4.01, 8.48, 43.22], [-6.1, 5.53, 43.22], [2.27, 6.26, 43.22], [-1.94, 4.8, 43.22], [-4.31, 6.48, 43.22], [-3.71, 10.49, 43.22], [0.48, 3.1, 43.22], [-0.15, 7.96, 43.22], [-5.21, 9.0, 41.63], [-2.82, 7.97, 41.63], [-5.22, 4.58, 41.63], [-6.98, 6.48, 41.63], [-2.97, 5.53, 41.35], [3.3, 5.53, 41.34], [1.21, 2.57, 41.34], [-0.88, 8.48, 41.35], [-0.73, 2.05, 41.06], [-3.12, 3.09, 41.06], [-0.72, 6.48, 41.06], [1.04, 4.58, 41.06], [-6.1, 5.53, 39.47], [-4.01, 8.48, 39.47], [-1.93, 2.57, 39.47], [0.16, 5.53, 39.47], [-4.0, 6.26, 39.48], [-4.03, 10.71, 39.47], [1.96, 6.48, 39.47], [-1.63, 4.58, 39.48], [-1.6, 9.0, 39.47], [-6.42, 7.96, 39.47], [-3.12, 3.09, 37.89], [-0.73, 2.06, 37.89], [1.05, 4.58, 37.89], [-0.72, 6.48, 37.89], [3.3, 5.53, 37.6], [-2.97, 5.53, 37.6], [-0.88, 8.48, 37.6], [1.21, 2.57, 37.6], [-2.82, 7.96, 37.32], [-5.21, 9.0, 37.32], [-6.98, 6.48, 37.32], [-5.22, 4.58, 37.32], [0.19, 5.5, 35.72], [-1.89, 2.57, 35.76], [-4.03, 8.49, 35.75], [-6.11, 5.54, 35.74], [2.28, 6.26, 35.79], [-1.92, 4.81, 35.79], [-4.31, 6.48, 35.76], [-3.7, 10.48, 35.76], [0.49, 3.1, 35.63], [-0.17, 7.93, 35.7], [-5.24, 8.96, 34.19], [-2.79, 8.01, 34.2], [-5.26, 4.53, 34.17], [-6.94, 6.55, 34.2], [-3.08, 5.61, 34.01], [3.44, 5.46, 33.96], [1.18, 2.61, 33.63], [-0.85, 8.44, 33.83], [-0.79, 1.87, 33.55], [-3.03, 3.2, 33.72], [-0.83, 6.34, 33.52], [1.25, 4.74, 33.48], [-6.1, 5.53, 32.11], [-4.04, 8.52, 32.11], [-1.91, 2.74, 32.09], [0.15, 5.51, 31.93], [-3.91, 6.26, 32.11], [-3.97, 10.72, 32.12], [1.26, 7.09, 31.37], [-0.23, 3.6, 31.57], [-1.54, 8.88, 31.92], [-6.28, 7.84, 31.9], [-3.17, 3.84, 31.03], [-1.11, 6.28, 30.53], [-3.33, 5.86, 29.96], [-0.38, 8.32, 30.3], [-4.07, 8.02, 29.87], [-5.72, 5.5, 29.78]], "largest_force_eV_per_A": 0.034}, "notes_on_the_results": {"warnings": ["The slab of Gd₂Sn₂O₇ carries a field, by which its levels are put 0.20 eV lower at the interface than in its middle. The values are less sure for that.", "Gd₂Sn₂O₇'s bare levels, and so the dipole, are those of its partly filled plane, and may be far from a real surface's. So may the line-up, where the crystals hardly bond.", "The joined cell has rearranged, moving an atom of Li in LiAlSi by 3.2 Å and an atom of O in Gd₂Sn₂O₇ by 1.8 Å, and another search could end elsewhere.", "The crystals have begun to react or mix, and the values include that. These atoms have lost at least half of their shortest bonds to their own crystal, and are bonded to the other: 1 Li of LiAlSi (from Si to O), 1 O of Gd₂Sn₂O₇ (from Sn to Al) and 1 O of Gd₂Sn₂O₇ (from Sn to Si)."]}, "run_times": ["structure search with the learned potential PET-MAD and D3 (209 atoms): 650 s on 16 vCPUs (Intel Xeon).", "r²SCAN+rVV10 potentials and edges of a bulk crystal in our DFT code (3 atoms): 9 s on 16 vCPUs (Intel Xeon).", "HSE06 band edges of a bulk crystal in our DFT code (3 atoms): 5 s on 16 vCPUs (AMD EPYC).", "r²SCAN+rVV10 potentials and edges of a bulk crystal in our DFT code (22 atoms): 8 s on 16 vCPUs (AMD EPYC).", "HSE06 band edges of a bulk crystal in our DFT code (22 atoms): 67 s on 60 vCPUs (AMD EPYC).", "r²SCAN+rVV10 relaxation of a slab in our DFT code, 2 runs (110 to 209 atoms): 384 to 3,113 s each on 16 vCPUs (Intel Xeon).", "r²SCAN+rVV10 single point of a slab in our DFT code, 2 runs (110 to 209 atoms): 202 to 667 s each on 16 vCPUs (AMD EPYC, Intel Xeon).", "r²SCAN+rVV10 relaxation of a slab in our DFT code (99 atoms): 77 s on 16 vCPUs (Intel Xeon).", "r²SCAN+rVV10 single point of a slab in our DFT code (99 atoms): 30 s on 16 vCPUs (Intel Xeon)."]}